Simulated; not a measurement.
{"material": "Pbam Y₄C₅(010) on P4₃2₁2 Y₂Ge₂O₇(101)", "family": "metals on semiconductors and insulators", "design": {"substrate": "Y2Ge2O7", "film": "Y4C5", "fit": 1}, "method": "One abrupt interface between two stoichiometric slabs in vacuum, at 0 K, with the film strained to the substrate. Indices are on the axes of each space group's standard setting. Each crystal was relaxed beforehand in r²SCAN+rVV10 in VASP. The learned potential PET-MAD ranked its faces and endings, and with D3 chose the arrangement, and but for magnetic metals and some other magnets set the film's thinning and inner displacements and each slab's far face, which DFT holds as they are. r²SCAN+rVV10 in our DFT code (PAW, 480 eV, dipole correction) relaxed up to 6 Å on each side of the interface, and the same atoms of each slab alone, for up to three pairs of endings. The values are those of the pair with the highest work of separation less the cost of its two cuts, which is the potential's less what the bare slabs gain in DFT. Band edges are those of the unstrained bulk crystals in HSE06, plus any spin–orbit shift from r²SCAN in VASP, lined up by the atoms' potentials in each slab's middle, and followed to the interface along any field there.", "check_against_measurements": {"summary": "The barriers were compared with published measurements on 249 pairs, whatever face was measured and with a pair's two barriers related by its measured gap, and were 0.45 eV off for electrons and 0.53 for holes (root mean square), with the largest misses on wide gaps. Their differences between two substrates under one metal beat predicting none, though for electrons only narrowly without the gaps of over 5 eV, but those between two metals on one substrate didn't: they were 0.44 eV off against 0.38, though 70% of those measured at 0.2 eV or more had the right sign. The works were compared with those of 62 pairs, mostly from liquid drops on ceramics or glass and then raised by 28% (the median by which the solid metals' calculated surface energies exceed their liquids' measured surface tensions), and were 0.76 J/m² too high on average, most of all on nitrides, SiC and diamond, and their differences were worse than predicting none (1.04 against 0.54 J/m²). The dipole is unchecked. Where two metals' barriers were calculated to differ by 0.65 eV or more, the measured difference was typically a third of that, so a ranking of metals is the calculation's, and may not hold in real contacts. The 25 electron barriers that were calculated at 0.6 eV or less, with 1.5 eV or more for holes, were 0.5 eV too low on average. About a fifth of the library was added after this comparison: most of its magnets, ordered alloys and semimetals, every crystal of over 24 atoms, and those with Pr, Nd or a noble gas. Eleven electron barriers with those metals, seven of them Cr's, were then 0.77 eV off, or 0.43 without Cr on BN, which was 2.2 eV too low. Three more were stopped unfinished.", "properties": {"electron barrier": {"bar": "missed, with an error in a change of substrate of 0.63 eV, against a bar of 0.40 and 1.31 for predicting no change", "least_change_taken_as_resolved": "0.65 eV"}, "hole barrier": {"bar": "missed, with an error in a change of substrate of 0.80 eV, against a bar of 0.40 and 1.71 for predicting no change", "least_change_taken_as_resolved": "0.8 eV"}}, "failed": {"a barrier's change between two metals on one substrate": "an error of 0.44 eV, against a bar of 0.40 and 0.38 for predicting no change", "work of separation": "an error in a change of 1.04 J/m², against a bar of 0.45 and 0.54 for predicting no change"}}, "known_limit": "Against measurements of liquid metals on crystals with a gap, this method's works of separation did worse than predicting no change. They are those of ideal, clean faces, and can be many times the measured ones, above all on diamond, SiC and nitrides.", "warnings": ["Only those faces of Y₂Ge₂O₇ that have small cells were tried, so it may have one of lower energy.", "Nothing tests how far the two crystals would react in time, or whether this interface could be grown. Other faces, endings or oxygen contents can give very different values."], "caution": "Some of these results are doubtful; see the notes after them.", "substrate": {"formula": "Y2Ge2O7", "space_group": "P4_32_12", "lattice_lengths_A": [6.799, 6.799, 12.379], "face": "(101)", "cells_in_the_ending": 1, "outer_planes_before_relaxing": "O, O₂ at 0.8 Å, O at 1.3 Å, YGe₃O at 1.8 Å (the cut goes through a plane of YGe₃O₂, and leaves it partly filled, with O)", "on_the_relaxed_bare_face": "each element's outermost atom lies at a depth of 0.0 Å for O, 0.9 Å for Y and 1.4 Å for Ge", "hse06_gap_eV": 5.83, "r2scan_rvv10_gap_without_spin_orbit_coupling_eV": 4.65, "spin_orbit_coupling_included": true, "bare_ionisation_energy_eV": 9.12, "bare_electron_affinity_eV": 3.29}, "film": {"formula": "Y4C5", "space_group": "Pbam", "lattice_lengths_A": [6.567, 11.939, 3.661], "face": "(010)", "cells_in_the_ending": 1, "outer_planes_before_relaxing": "Y, C at 0.5 Å, Y at 1.0 Å, C at 2.4 Å", "on_the_relaxed_bare_face": "each element's outermost atom lies at a depth of 0.0 Å for Y and 0.4 Å for C", "note": "The lattice lengths are the unstrained crystal's, and the bare levels the strained film's.", "bare_work_function_eV": 3.14}, "fit": "4 cells of Y₄C₅(010) on 1 of Y₂Ge₂O₇(101), with [100] along [010], in 96.0 Å² and 248 atoms; the film is strained by +3.5% and −3.6% in the plane and −0.1% along its normal", "values": {"electron_barrier_eV": 1.0, "hole_barrier_eV": 4.83, "work_of_separation_J_per_m2": 2.74, "shortest_distance_across_A": 2.07, "interface_dipole_eV": -1.15}, "standard_errors": {}, "definitions": {"electron_barrier_eV": "The substrate's conduction edge less the Fermi level.", "hole_barrier_eV": "The Fermi level less the substrate's valence edge.", "work_of_separation_J_per_m2": "The energy to part the interface into two relaxed slabs, with the film still strained.", "shortest_distance_across_A": "The shortest distance between an atom of the substrate and one of the film.", "interface_dipole_eV": "How far joining raises the film's levels against the substrate's, from where a common vacuum level puts them."}, "search": ["the learned potential PET-MAD, with D3's dispersion, relaxed 128 placings of 4 pairs of endings, and has a work of separation of 2.83 J/m² for this one", "Y₂Ge₂O₇ ends, before relaxing and in one cell of its face, in O, O₂ at 0.8 Å, O at 1.3 Å, YGe₃O at 1.8 Å (the cut goes through a plane of YGe₃O₂, and leaves it partly filled, with O)", "Y₄C₅ ends, before relaxing and in one cell of its face, in Y, C at 0.5 Å, Y at 1.0 Å, C at 2.4 Å"], "other_endings": ["in the same DFT with Y₂Ge₂O₇ ending in O, O₂ at 0.7 Å, Y₃GeO at 1.0 Å, O₂ at 1.2 Å (the cut goes through a plane of O₂, and leaves it partly filled, with O), which ranks 0.49 J/m² behind: electron barrier 0.64 eV, hole barrier 5.20 eV, dipole +0.23 eV and work of separation 2.17 J/m², with a bare ionisation energy of 8.11 eV for Y₂Ge₂O₇ and Y–O nearest across (its joined cell's furthest atom, of O, moved 1.77 Å; less sure, for a rearranged joined cell and the start of a reaction or of mixing)", "in the same DFT with Y₄C₅ ending in C, Y at 0.5 Å, C at 0.9 Å, C at 1.3 Å, which ranks 0.54 J/m² behind: electron barrier 1.53 eV, hole barrier 4.31 eV, dipole −1.37 eV and work of separation 2.18 J/m², with a bare work function of 3.45 eV for Y₄C₅ and Y–O nearest across (its joined cell's furthest atom, of C, moved 1.10 Å; less sure, for a slab that may have changed form)"], "bonding": "shortest distance across 2.07 Å (C–Ge, the film's atom first); contacts within 1.17 times their covalent radii and 0.7 Å of both atoms' shortest: C–Ge 1.0 per nm² at 2.07 Å, Y–O 17.7 per nm² at 2.20–2.77 Å, C–Y 1.0 per nm² at 2.57 Å, Y–Ge 2.1 per nm² at 3.04–3.13 Å", "structure": {"cell_A": [[6.799, 0.0, 0.0], [0.0, 14.123, 0.0], [0.0, 0.0, 50.4]], "symbols": "O O O O Ge Ge Y Ge O O O O O O Ge Y Y O Y O O O O O O Y O Y Y Ge O O O O O O Ge Y Ge O Ge O O O O O O Ge O Ge Y Ge O O O O O O Ge Y Y O Y O O O O O O Y O Y Y Ge O O O O O O Ge Y Ge O Ge O O O O O O Ge O Ge Y Ge O O O O O O Ge Y Y O Y O O O O O O Y O Y Y Ge O O O O O O Ge Y Ge O Ge O O O O O O Ge O Ge Y Ge O O O O O O Ge Y Y O Y O O O O O O Y O Y Y Ge O O O O O O Ge Y Ge Ge O O O O C Y C C Y C Y C Y C Y C C Y C Y C Y C Y C C Y C Y C Y C Y C C Y C Y C Y C Y C C Y C Y C Y C Y C C Y C Y C Y C Y C C Y C Y C Y C Y C C Y C Y C Y", "substrate_atoms": 176, "positions_from_the_learned_potential_A": [[1.3, 0.86, 7.27], [6.77, 3.42, 7.44], [2.41, 5.11, 7.94], [5.42, 5.52, 8.96], [0.98, 14.08, 8.68], [2.73, 6.06, 9.3], [1.89, 2.93, 8.15], [5.81, 3.83, 8.79], [1.18, 12.29, 8.69], [6.11, 9.88, 9.14], [4.41, 2.75, 9.03], [2.21, 0.86, 9.68], [6.4, 0.31, 9.73], [3.64, 7.52, 9.72], [0.59, 10.99, 9.77], [4.31, 10.9, 10.24], [5.89, 7.49, 9.81], [1.23, 6.74, 10.13], [4.35, 0.94, 10.2], [0.32, 3.41, 10.11], [2.12, 10.24, 10.22], [2.99, 4.73, 10.57], [6.32, 11.67, 10.99], [5.55, 6.18, 11.57], [3.84, 12.74, 11.43], [0.96, 1.58, 11.45], [4.36, 9.4, 11.77], [2.31, 8.38, 11.59], [0.75, 5.11, 11.68], [4.12, 5.26, 11.84], [0.14, 8.7, 11.77], [3.15, 1.78, 11.94], [5.66, 1.13, 12.24], [1.27, 13.7, 12.49], [2.91, 6.29, 12.58], [4.8, 3.92, 12.76], [2.73, 12.84, 12.86], [5.97, 12.91, 12.84], [5.75, 9.3, 12.88], [0.96, 3.32, 12.95], [4.44, 2.2, 12.99], [2.06, 11.28, 13.38], [0.53, 6.1, 13.64], [5.83, 10.84, 13.73], [2.43, 8.66, 13.9], [3.93, 13.4, 14.0], [5.46, 8.22, 14.25], [1.04, 3.24, 14.68], [4.37, 2.03, 14.69], [2.36, 10.18, 14.75], [2.55, 6.59, 14.76], [6.12, 6.66, 14.76], [1.34, 1.5, 14.87], [6.37, 13.23, 15.1], [4.65, 5.82, 15.15], [2.3, 4.3, 15.36], [6.59, 3.77, 15.76], [3.61, 10.81, 15.78], [0.68, 0.24, 15.92], [4.24, 0.2, 15.98], [5.8, 11.09, 15.99], [1.1, 10.19, 16.0], [4.4, 3.8, 16.11], [0.43, 6.74, 16.16], [2.15, 13.58, 16.42], [2.87, 7.77, 16.6], [6.27, 0.88, 16.99], [5.55, 9.2, 17.17], [3.83, 1.91, 17.44], [1.0, 4.85, 17.48], [4.5, 12.58, 17.59], [2.4, 11.69, 17.61], [0.85, 8.45, 17.61], [4.08, 8.42, 17.67], [0.21, 11.97, 17.82], [3.19, 4.88, 17.83], [5.7, 4.35, 18.23], [1.25, 2.84, 18.44], [2.97, 9.55, 18.49], [4.74, 7.15, 18.72], [2.72, 1.99, 18.83], [5.95, 2.06, 18.84], [5.76, 12.59, 18.85], [0.97, 6.62, 18.9], [4.44, 5.41, 18.91], [2.06, 0.43, 19.34], [0.53, 9.38, 19.6], [5.83, 14.11, 19.69], [2.43, 11.94, 19.86], [3.93, 2.55, 19.96], [5.46, 11.5, 20.21], [1.04, 6.51, 20.64], [4.37, 5.31, 20.65], [2.36, 13.46, 20.7], [2.55, 9.86, 20.72], [6.12, 9.93, 20.72], [1.34, 4.78, 20.83], [6.37, 2.38, 21.06], [4.65, 9.09, 21.11], [2.3, 7.57, 21.32], [6.59, 7.05, 21.72], [3.61, 14.08, 21.73], [0.68, 3.51, 21.88], [4.24, 3.47, 21.94], [5.8, 0.24, 21.94], [1.1, 13.46, 21.96], [4.4, 7.08, 22.07], [0.43, 10.02, 22.12], [2.15, 2.73, 22.38], [2.87, 11.04, 22.56], [6.27, 4.16, 22.95], [5.55, 12.47, 23.13], [3.83, 5.18, 23.4], [1.0, 8.12, 23.44], [4.5, 1.73, 23.55], [2.4, 0.84, 23.57], [0.85, 11.73, 23.57], [4.08, 11.69, 23.63], [0.21, 1.12, 23.78], [3.19, 8.15, 23.79], [5.7, 7.63, 24.19], [1.25, 6.11, 24.4], [2.97, 12.82, 24.45], [4.74, 10.42, 24.68], [2.72, 5.26, 24.79], [5.95, 5.34, 24.8], [5.76, 1.74, 24.81], [0.97, 9.89, 24.86], [4.44, 8.68, 24.87], [2.06, 3.7, 25.3], [0.53, 12.65, 25.56], [5.83, 3.26, 25.65], [2.43, 1.09, 25.82], [3.93, 5.82, 25.92], [5.53, 0.7, 26.25], [1.11, 9.82, 26.56], [4.44, 8.62, 26.61], [2.21, 2.6, 26.66], [2.6, 13.11, 26.59], [6.22, 13.28, 26.76], [1.45, 8.09, 26.65], [6.48, 5.6, 26.99], [4.72, 12.46, 27.18], [2.37, 10.88, 27.25], [6.7, 10.37, 27.69], [3.48, 3.05, 27.75], [0.8, 6.81, 27.64], [4.47, 6.71, 27.83], [5.64, 3.44, 27.93], [0.91, 2.44, 27.88], [4.49, 10.34, 28.04], [0.59, 13.37, 28.16], [2.24, 6.05, 28.16], [2.41, 14.04, 30.35], [6.51, 7.54, 28.76], [5.22, 1.44, 29.64], [4.09, 8.4, 29.33], [1.08, 11.37, 29.34], [4.66, 4.96, 29.12], [2.63, 4.38, 29.47], [0.64, 1.32, 29.85], [3.8, 1.07, 30.61], [0.37, 3.71, 30.24], [3.25, 11.38, 29.71], [5.78, 10.67, 30.18], [1.56, 9.19, 30.52], [2.65, 2.45, 30.59], [3.98, 0.98, 32.4], [2.97, 8.09, 30.62], [6.14, 8.43, 30.69], [5.92, 4.46, 31.41], [4.61, 12.11, 30.67], [2.59, 6.4, 30.9], [6.1, 6.32, 31.4], [3.95, 8.55, 32.07], [3.87, 11.73, 32.41], [4.85, 6.45, 43.13], [6.43, 4.69, 42.49], [1.32, 6.45, 41.81], [4.74, 6.46, 41.84], [3.04, 4.69, 41.51], [0.5, 6.46, 40.76], [5.18, 6.46, 39.48], [3.45, 4.69, 39.08], [1.85, 6.46, 38.56], [6.08, 6.46, 37.07], [4.15, 4.69, 36.62], [2.44, 6.46, 36.22], [5.8, 6.49, 35.77], [0.7, 4.66, 35.51], [2.7, 6.46, 34.91], [5.06, 6.65, 33.48], [0.1, 4.48, 33.25], [1.31, 6.4, 32.69], [4.85, 9.98, 43.13], [6.43, 8.22, 42.49], [1.32, 9.98, 41.81], [4.74, 9.99, 41.84], [3.04, 8.22, 41.51], [0.5, 9.99, 40.76], [5.18, 9.99, 39.48], [3.45, 8.22, 39.08], [1.85, 10.0, 38.56], [6.1, 10.01, 37.13], [4.15, 8.23, 36.66], [2.46, 9.99, 36.32], [5.85, 10.05, 35.82], [0.73, 8.26, 35.51], [2.78, 9.98, 35.02], [5.3, 10.16, 33.5], [0.1, 8.39, 33.2], [1.92, 10.03, 32.74], [4.85, 13.51, 43.13], [6.43, 11.75, 42.49], [1.32, 13.52, 41.81], [4.74, 13.52, 41.84], [3.04, 11.75, 41.51], [0.5, 13.52, 40.76], [5.18, 13.52, 39.48], [3.45, 11.76, 39.08], [1.85, 13.53, 38.56], [6.09, 13.53, 37.06], [4.17, 11.77, 36.64], [2.47, 13.53, 36.32], [5.88, 13.53, 35.74], [0.82, 11.77, 35.5], [2.76, 13.52, 35.03], [5.5, 13.49, 33.32], [0.41, 11.79, 33.12], [2.06, 13.46, 32.67], [4.85, 2.92, 43.13], [6.43, 1.16, 42.49], [1.32, 2.92, 41.81], [4.74, 2.93, 41.84], [3.04, 1.16, 41.51], [0.5, 2.92, 40.76], [5.18, 2.93, 39.48], [3.45, 1.16, 39.08], [1.85, 2.93, 38.56], [6.12, 2.89, 37.14], [4.18, 1.15, 36.65], [2.46, 2.93, 36.26], [5.86, 2.85, 35.84], [0.83, 1.14, 35.45], [2.77, 2.92, 34.96], [5.25, 2.69, 33.55], [0.37, 1.11, 33.0], [1.76, 2.88, 32.68]], "relaxed_positions_A": [[1.3, 0.86, 7.27], [6.77, 3.42, 7.44], [2.41, 5.11, 7.94], [5.42, 5.52, 8.96], [0.98, 14.08, 8.68], [2.73, 6.06, 9.3], [1.89, 2.93, 8.15], [5.81, 3.83, 8.79], [1.18, 12.29, 8.69], [6.11, 9.88, 9.14], [4.41, 2.75, 9.03], [2.21, 0.86, 9.68], [6.4, 0.31, 9.73], [3.64, 7.52, 9.72], [0.59, 10.99, 9.77], [4.31, 10.9, 10.24], [5.89, 7.49, 9.81], [1.23, 6.74, 10.13], [4.35, 0.94, 10.2], [0.32, 3.41, 10.11], [2.12, 10.24, 10.22], [2.99, 4.73, 10.57], [6.32, 11.67, 10.99], [5.55, 6.18, 11.57], [3.84, 12.74, 11.43], [0.96, 1.58, 11.45], [4.36, 9.4, 11.77], [2.31, 8.38, 11.59], [0.75, 5.11, 11.68], [4.12, 5.26, 11.84], [0.14, 8.7, 11.77], [3.15, 1.78, 11.94], [5.66, 1.13, 12.24], [1.27, 13.7, 12.49], [2.91, 6.29, 12.58], [4.8, 3.92, 12.76], [2.73, 12.84, 12.86], [5.97, 12.91, 12.84], [5.75, 9.3, 12.88], [0.96, 3.32, 12.95], [4.44, 2.2, 12.99], [2.06, 11.28, 13.38], [0.53, 6.1, 13.64], [5.83, 10.84, 13.73], [2.43, 8.66, 13.9], [3.93, 13.4, 14.0], [5.46, 8.22, 14.25], [1.04, 3.24, 14.68], [4.37, 2.03, 14.69], [2.36, 10.18, 14.75], [2.55, 6.59, 14.76], [6.12, 6.66, 14.76], [1.34, 1.5, 14.87], [6.37, 13.23, 15.1], [4.65, 5.82, 15.15], [2.3, 4.3, 15.36], [6.59, 3.77, 15.76], [3.61, 10.81, 15.78], [0.68, 0.24, 15.92], [4.24, 0.2, 15.98], [5.8, 11.09, 15.99], [1.1, 10.19, 16.0], [4.4, 3.8, 16.11], [0.43, 6.74, 16.16], [2.15, 13.58, 16.42], [2.87, 7.77, 16.6], [6.27, 0.88, 16.99], [5.55, 9.2, 17.17], [3.83, 1.91, 17.44], [1.0, 4.85, 17.48], [4.5, 12.58, 17.59], [2.4, 11.69, 17.61], [0.85, 8.45, 17.61], [4.08, 8.42, 17.67], [0.21, 11.97, 17.82], [3.19, 4.88, 17.83], [5.7, 4.35, 18.23], [1.25, 2.84, 18.44], [2.97, 9.55, 18.49], [4.74, 7.15, 18.72], [2.72, 1.99, 18.83], [5.95, 2.06, 18.84], [5.76, 12.59, 18.85], [0.97, 6.62, 18.9], [4.44, 5.41, 18.91], [2.06, 0.43, 19.34], [0.53, 9.38, 19.6], [5.83, 14.11, 19.69], [2.43, 11.94, 19.86], [3.93, 2.55, 19.96], [5.46, 11.5, 20.21], [1.04, 6.51, 20.64], [4.37, 5.31, 20.65], [2.36, 13.46, 20.7], [2.55, 9.86, 20.72], [6.12, 9.93, 20.72], [1.34, 4.78, 20.83], [6.37, 2.38, 21.06], [4.65, 9.09, 21.11], [2.3, 7.57, 21.32], [6.59, 7.05, 21.72], [3.61, 14.08, 21.73], [0.68, 3.51, 21.88], [4.24, 3.47, 21.94], [5.8, 0.24, 21.94], [1.1, 13.46, 21.96], [4.4, 7.08, 22.07], [0.43, 10.02, 22.12], [2.15, 2.73, 22.38], [2.87, 11.04, 22.56], [6.27, 4.16, 22.95], [5.55, 12.47, 23.13], [3.83, 5.18, 23.4], [1.0, 8.12, 23.44], [4.5, 1.73, 23.55], [2.4, 0.84, 23.57], [0.85, 11.73, 23.57], [4.08, 11.69, 23.63], [0.21, 1.12, 23.78], [3.19, 8.15, 23.79], [5.7, 7.63, 24.19], [1.25, 6.11, 24.4], [2.97, 12.82, 24.45], [4.74, 10.42, 24.68], [2.72, 5.26, 24.79], [5.95, 5.34, 24.8], [5.76, 1.74, 24.81], [0.97, 9.89, 24.86], [4.44, 8.68, 24.87], [2.06, 3.7, 25.3], [0.53, 12.65, 25.56], [5.83, 3.26, 25.65], [2.43, 1.09, 25.82], [3.93, 5.82, 25.92], [5.49, 0.67, 26.2], [1.13, 9.82, 26.57], [4.45, 8.62, 26.59], [2.19, 2.59, 26.68], [2.6, 13.12, 26.63], [6.22, 13.27, 26.77], [1.45, 8.09, 26.63], [6.44, 5.64, 26.97], [4.72, 12.46, 27.18], [2.4, 10.87, 27.21], [6.72, 10.39, 27.67], [3.44, 3.09, 27.76], [0.77, 6.83, 27.65], [4.44, 6.72, 27.84], [5.63, 3.46, 27.98], [0.86, 2.39, 27.83], [4.51, 10.35, 28.05], [0.6, 13.37, 28.13], [2.21, 6.03, 28.12], [2.39, 14.06, 30.3], [6.49, 7.59, 28.74], [5.16, 1.49, 29.59], [4.05, 8.42, 29.3], [1.08, 11.37, 29.35], [4.62, 4.99, 29.13], [2.6, 4.43, 29.52], [0.6, 1.35, 29.87], [3.75, 1.1, 30.56], [0.24, 3.76, 30.03], [3.26, 11.43, 29.65], [5.77, 10.68, 30.13], [1.55, 9.26, 30.48], [2.57, 2.47, 30.56], [3.96, 1.02, 32.34], [2.95, 8.15, 30.6], [6.14, 8.45, 30.71], [5.94, 4.49, 31.37], [4.62, 12.13, 30.65], [2.54, 6.47, 30.84], [6.11, 6.33, 31.35], [3.93, 8.57, 32.04], [3.9, 11.74, 32.35], [4.83, 6.43, 43.13], [6.41, 4.67, 42.48], [1.3, 6.44, 41.8], [4.71, 6.44, 41.84], [3.02, 4.68, 41.51], [0.48, 6.44, 40.76], [5.16, 6.44, 39.47], [3.43, 4.68, 39.08], [1.83, 6.45, 38.56], [6.02, 6.44, 37.05], [4.11, 4.67, 36.62], [2.39, 6.44, 36.2], [5.77, 6.46, 35.73], [0.66, 4.65, 35.49], [2.69, 6.48, 34.9], [5.04, 6.63, 33.47], [0.19, 4.44, 33.16], [1.34, 6.41, 32.68], [4.83, 9.97, 43.13], [6.41, 8.2, 42.48], [1.3, 9.97, 41.8], [4.71, 9.97, 41.84], [3.02, 8.21, 41.51], [0.48, 9.97, 40.76], [5.16, 9.97, 39.47], [3.43, 8.21, 39.08], [1.83, 9.98, 38.56], [6.0, 9.99, 37.14], [4.11, 8.21, 36.66], [2.42, 9.98, 36.26], [5.84, 10.04, 35.82], [0.67, 8.24, 35.52], [2.87, 9.99, 35.01], [5.25, 10.15, 33.53], [0.11, 8.4, 33.17], [1.88, 10.01, 32.75], [4.83, 13.5, 43.13], [6.41, 11.74, 42.48], [1.3, 13.5, 41.8], [4.71, 13.5, 41.84], [3.02, 11.74, 41.51], [0.48, 13.5, 40.76], [5.16, 13.51, 39.47], [3.43, 11.74, 39.08], [1.83, 13.51, 38.56], [6.02, 13.51, 37.06], [4.15, 11.75, 36.66], [2.45, 13.51, 36.27], [5.87, 13.51, 35.73], [0.77, 11.76, 35.49], [2.81, 13.5, 35.0], [5.48, 13.49, 33.34], [0.4, 11.8, 33.12], [2.06, 13.45, 32.65], [4.83, 2.9, 43.13], [6.41, 1.14, 42.48], [1.3, 2.91, 41.8], [4.71, 2.91, 41.84], [3.02, 1.14, 41.51], [0.48, 2.91, 40.76], [5.16, 2.91, 39.47], [3.43, 1.15, 39.08], [1.83, 2.92, 38.56], [6.03, 2.91, 37.13], [4.16, 1.15, 36.67], [2.42, 2.9, 36.25], [5.86, 2.85, 35.81], [0.79, 1.12, 35.47], [2.84, 2.86, 34.99], [5.33, 2.69, 33.51], [0.39, 1.11, 32.97], [1.9, 2.83, 32.74]], "largest_force_eV_per_A": 0.018}, "notes_on_the_results": {"warnings": ["Y₂Ge₂O₇'s bare levels, and so the dipole, are those of its partly filled plane, and may be far from a real surface's. So may the line-up, where the crystals hardly bond.", "The joined cell has rearranged, moving an atom of O in Y₂Ge₂O₇ by 2.4 Å, and another search could end elsewhere.", "The crystals have begun to react or mix, and the values include that. These atoms have lost at least half of their shortest bonds to their own crystal, and are bonded to the other: 1 O of Y₂Ge₂O₇ (from Ge to Y)."]}, "run_times": ["structure search with the learned potential PET-MAD and D3 (248 atoms): 2,452 s on 16 vCPUs (AMD EPYC).", "r²SCAN+rVV10 potentials and edges of a bulk crystal in our DFT code (44 atoms): 14 s on 16 vCPUs (AMD EPYC).", "HSE06 band edges of a bulk crystal in our DFT code (44 atoms): 17 s on 60 vCPUs (AMD EPYC).", "r²SCAN+rVV10 relaxation of a slab in our DFT code, 7 runs (72 to 248 atoms): 105 to 2,880 s each on 16 vCPUs (AMD EPYC, Intel Xeon).", "r²SCAN+rVV10 single point of a slab in our DFT code, 3 runs (248 atoms): 225 to 319 s each on 60 vCPUs (Intel Xeon).", "r²SCAN+rVV10 single point of a slab in our DFT code, 4 runs (72 to 176 atoms): 25 to 241 s each on 16 vCPUs (AMD EPYC, Intel Xeon)."]}